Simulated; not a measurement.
{"formula": "Lu6SeO12", "space_group": "R-3", "property": "effective masses", "method": {"name": "r²SCAN without spin–orbit coupling or phonons, as the bare bands' conductivity masses, averaged over each edge's carriers at 300 K", "program": "The DFT code and BoltzTraP2 26.3.1", "known_error": "We have no test on bands as narrow as its holes', whose masses depend strongly on the functional, and whose real carriers often hop as small polarons, while in our tests the electrons' masses of 12 semiconductors were 8% off HSE06's."}, "notes": ["A carrier's mass is the harmonic mean over directions.", "The distance to the next band is the least at one k-point, among the states within 0.1 eV of the edge.", "r²SCAN puts lutetium's filled 4f level too high, so it may form the valence top here or mix into it, where a real crystal's doesn't.", "Coordinates of k are in the reciprocal axes of the conventional cell.", "The remaining notes are on the crystal's structure and ground state.", "The gap in r²SCAN is typically 20 to 30% too narrow, by our tests."], "structure": {"cell": {"a": 9.487, "c": 9.09}, "sites": [["Lu", "18f", 0.044, 0.2558, 0.644], ["Se", "3a", 0, 0, 0], ["O", "18f", 0.0327, 0.2249, 0.4017], ["O", "18f", 0.0429, 0.1801, 0.8908]], "relaxed_in": "r²SCAN", "starting_structure": "a guess, made by putting other elements into another crystal's structure, and relaxing or resizing it with learned potentials"}, "values": {"electron_mass_mₑ": 0.92, "electron_masses_by_direction_mₑ": {"in the ab plane": 0.86, "along c": 1.1}, "electron_density_of_states_mass_mₑ": 0.86, "effective_density_of_conduction_states_at_300_K_per_cm3": 2e+19, "conduction_bottom_at": "Γ", "distance_to_the_next_conduction_band_eV": 3.06, "hole_mass_mₑ": 3.5, "hole_masses_by_direction_mₑ": {"in the ab plane": 2.8, "along c": 6.9}, "hole_density_of_states_mass_mₑ": 9.5, "effective_density_of_valence_states_at_300_K_per_cm3": 7.3e+20, "valence_top_at": "near k = (0.38, −0.32, 0.25)", "distance_to_the_next_valence_band_eV": 0.0}, "ground_state": {"method": "r²SCAN", "program": "dft", "energy_above_hull_meV_per_atom": 0, "magnetic_order": "none"}, "run_times": {"this_property": ["r²SCAN single point with band energies, 5 runs (19 atoms, 54 k-points): from 14 s (bands at 46 k-points) to 43 s (bands at 270 k-points) on 16 vCPUs (Intel Xeon), summing to 2.5 min.", "r²SCAN single point with band energies, 2 runs (19 atoms, 54 k-points): 17 s (bands at 1 k-point) and 22 s (bands at 14 k-points) on 4 vCPUs (Intel Xeon).", "BoltzTraP2, band interpolation and Boltzmann transport (19 atoms, 4 bands, 574 irreducible k-points): 32 s on 4 vCPUs (AMD EPYC).", "Together these used 46 vCPU-minutes."]}}